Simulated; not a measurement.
{"material": "amorphous Si₄₉Al₃₃Y₁₈ oxynitride with 8% N", "family": "silicate, aluminate and oxynitride glasses", "design": {"Al": 33, "Mg": 0, "Sr": 0, "La": 0, "Y": 18, "Sc": 0, "Ta": 0, "Ti": 0, "nitrogen": 8}, "nominal_atomic_percent": {"Si": 18.3, "Al": 12.32, "Y": 6.72, "O": 57.65, "N": 5.01}, "method": "One small cell of this glass, which a learned potential quenched from the melt. r²SCAN in the DFT code relaxed the atoms without spin, in a cell whose volume the potential had set, and HSE06 was run on the result. A gap lies between a cell's highest filled and lowest empty levels at Γ, so tail and defect states count. The formation energy is from the elements' crystals and O₂ and N₂ molecules, with no correction. The quench is many orders of magnitude faster than any real melt's, and the glass has no hydrogen or pores, so a deposited film may be denser or lighter. This composition may crystallise, unmix or lose nitrogen when it is really melted.", "check_against_measurements": "None of these values has been checked against measurements.", "atoms_in_the_cell": {"Al": 10, "N": 4, "O": 46, "Si": 14, "Y": 6}, "shows_crystalline_order": false, "formation_energy_ev_per_atom": -2.956, "r2scan_gap_ev": 3.678, "hse06_gap_ev": 4.605, "relaxation": {"converged": true, "steps": 6, "energy_change_ev": -0.112, "largest_force_left_ev_per_angstrom": 0.043}, "structure_from_the_learned_potential": {"cubic_cell_side_angstrom": 10.171, "positions_angstrom": {"Al": [[4.237, 5.158, 2.529], [8.808, 7.446, 7.484], [2.753, 7.406, 2.488], [3.802, 9.846, 7.482], [6.45, 6.27, 1.038], [4.497, 1.81, 2.666], [0.289, 8.701, 2.828], [5.362, 9.567, 2.9], [0.097, 3.587, 5.987], [0.552, 7.844, 10.054]], "N": [[2.516, 6.319, 6.682], [0.332, 5.873, 10.05], [7.585, 7.9, 6.19], [9.097, 3.857, 4.563]], "O": [[9.281, 8.616, 4.15], [1.813, 7.681, 8.76], [5.564, 5.102, 0.009], [5.853, 5.846, 2.623], [9.231, 8.484, 9.123], [9.393, 3.497, 9.843], [3.194, 5.976, 1.3], [5.176, 0.597, 1.551], [4.064, 8.556, 2.371], [8.474, 5.917, 8.285], [4.776, 3.499, 2.714], [2.533, 3.433, 8.461], [4.589, 2.631, 9.659], [5.307, 4.225, 7.771], [4.446, 9.236, 9.098], [0.719, 1.992, 6.303], [9.454, 0.447, 7.787], [0.178, 5.488, 2.625], [1.344, 4.518, 4.876], [1.746, 8.45, 1.088], [0.092, 4.196, 7.647], [5.56, 6.152, 5.922], [3.791, 4.236, 5.646], [5.088, 0.849, 4.034], [6.286, 3.511, 5.412], [6.98, 9.7, 8.728], [2.82, 1.368, 2.489], [8.037, 0.267, 5.359], [4.418, 1.446, 7.195], [2.706, 0.852, 8.723], [1.586, 7.947, 3.652], [7.737, 2.769, 1.771], [0.152, 7.901, 6.711], [6.675, 8.796, 3.704], [0.821, 3.018, 2.647], [6.292, 7.922, 0.508], [9.623, 7.747, 1.495], [3.257, 5.944, 3.812], [5.911, 7.303, 8.201], [7.066, 2.962, 9.3], [8.643, 0.984, 10.131], [1.171, 1.274, 0.599], [8.07, 5.612, 1.288], [2.314, 9.238, 6.69], [0.438, 0.346, 3.03], [5.08, 9.013, 6.436]], "Si": [[8.562, 10.002, 8.967], [8.155, 2.533, 0.267], [9.591, 6.102, 1.355], [2.718, 5.424, 5.286], [9.564, 4.929, 8.934], [7.841, 8.877, 4.795], [1.22, 1.515, 2.195], [3.602, 2.21, 8.429], [5.963, 7.61, 6.585], [5.291, 4.557, 6.171], [1.74, 7.73, 7.089], [5.919, 8.545, 9.257], [5.698, 3.791, 9.285], [0.243, 4.199, 3.597]], "Y": [[0.206, 10.164, 5.673], [3.216, 10.038, 0.671], [2.685, 5.598, 9.268], [0.68, 2.006, 8.663], [6.146, 1.246, 5.787], [7.159, 4.106, 3.339]]}}, "structure_relaxed_by_dft": {"cubic_cell_side_angstrom": 10.171, "positions_angstrom": {"Al": [[4.248, 5.17, 2.513], [8.792, 7.429, 7.456], [2.749, 7.423, 2.498], [3.792, 9.839, 7.477], [6.47, 6.259, 1.04], [4.506, 1.83, 2.675], [0.305, 8.703, 2.833], [5.368, 9.573, 2.893], [0.091, 3.601, 5.989], [0.546, 7.845, 10.071]], "N": [[2.522, 6.342, 6.675], [0.327, 5.87, 10.054], [7.568, 7.909, 6.18], [9.106, 3.854, 4.567]], "O": [[9.287, 8.621, 4.155], [1.802, 7.674, 8.758], [5.611, 5.064, 0.023], [5.865, 5.857, 2.62], [9.238, 8.489, 9.133], [9.366, 3.494, 9.847], [3.218, 6.006, 1.272], [5.182, 0.609, 1.56], [4.045, 8.592, 2.358], [8.468, 5.901, 8.274], [4.795, 3.518, 2.713], [2.539, 3.436, 8.421], [4.581, 2.631, 9.648], [5.321, 4.232, 7.771], [4.441, 9.222, 9.093], [0.718, 2.005, 6.306], [9.426, 0.466, 7.785], [0.201, 5.487, 2.651], [1.349, 4.529, 4.9], [1.72, 8.479, 1.096], [0.098, 4.185, 7.672], [5.546, 6.154, 5.903], [3.792, 4.236, 5.666], [5.138, 0.874, 4.038], [6.276, 3.526, 5.416], [6.98, 9.685, 8.728], [2.836, 1.361, 2.48], [8.015, 0.261, 5.346], [4.429, 1.435, 7.209], [2.691, 0.86, 8.722], [1.583, 7.933, 3.664], [7.716, 2.765, 1.754], [0.139, 7.893, 6.707], [6.654, 8.759, 3.697], [0.839, 3.016, 2.676], [6.298, 7.899, 0.485], [9.628, 7.725, 1.504], [3.275, 5.944, 3.808], [5.903, 7.293, 8.187], [7.065, 2.911, 9.265], [8.64, 0.97, 10.139], [1.156, 1.288, 0.621], [8.087, 5.575, 1.315], [2.283, 9.25, 6.703], [0.475, 0.348, 3.072], [5.055, 8.999, 6.424]], "Si": [[8.555, 9.993, 8.97], [8.137, 2.511, 0.264], [9.606, 6.09, 1.38], [2.733, 5.43, 5.28], [9.555, 4.924, 8.943], [7.831, 8.874, 4.773], [1.235, 1.518, 2.22], [3.594, 2.204, 8.423], [5.948, 7.609, 6.575], [5.287, 4.57, 6.177], [1.722, 7.741, 7.088], [5.912, 8.531, 9.244], [5.708, 3.768, 9.278], [0.257, 4.196, 3.614]], "Y": [[0.194, 0.007, 5.635], [3.222, 10.047, 0.694], [2.677, 5.614, 9.234], [0.668, 2.013, 8.649], [6.162, 1.277, 5.799], [7.158, 4.117, 3.333]]}}, "run_times": ["a learned potential's quench at 7 K/ps in LAMMPS, 4 melts to a run, 4 runs (399 atoms): 2,717 to 3,785 s each on 4 vCPUs (AMD EPYC, Intel Xeon).", "a learned potential's quench of 6 small cells in LAMMPS (83 atoms): 206 s on 4 vCPUs (AMD EPYC).", "r²SCAN relaxation, 6 runs (78 to 83 atoms): 23 to 108 s each on 16 vCPUs (AMD EPYC, Intel Xeon).", "r²SCAN single point, 6 runs (78 to 83 atoms): 9 to 13 s each on 16 vCPUs (Intel Xeon).", "HSE06 single point, 6 runs (78 to 83 atoms): 24 to 38 s each on 16 vCPUs (Intel Xeon)."]}